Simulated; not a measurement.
{"property": "segregation of a dopant, solute or vacancy to a planar fault", "host": "SiC", "host_structure": "4H", "fault": "quadruple Shockley stacking fault (4,4) on (0 0 0 1)", "guest": "Hf on a site of Si, neutral", "series": ["Guests on sites of Si at the quadruple Shockley stacking fault (4,4) on (0 0 0 1) in 4H-SiC"], "definition": "A segregation energy is that of the cell with the guest at a site, less that with it at the reference, 13.5 Å from the fault's middle. A negative one means that the fault binds the guest. The fault's numbers are Zhdanov's, counted towards the Si face. The record is for this charge alone, which needn't be the stable one. The perfect crystal has two unlike sites, and the reference is the lower, which is cubic. Far from the fault the hexagonal one lies 0.229 eV higher in r²SCAN, and that much of such a site's energy isn't the fault's doing.", "method": "r²SCAN in VASP 6.6.1, with plane waves and PAW, in a fixed periodic cell of 288 sites, in which the faults lie 30 Å apart and the guest 10.7 Å from its images. The learned potential PET-MAD, which knows no charge, relaxed 24 starts, with the guest or its neighbours pushed off each site. r²SCAN relaxed every atom, from each ideal site, shaken and without symmetry. It took the PAW files C, Si and Hf_sv_GW, and our own optimiser moved the atoms. Any Bader charges are critic2's, on VASP's grid, and any moments are within the PAW spheres. The plane waves had a cutoff of 500 eV, with Gaussian smearing of 0.01 eV, and energies are taken to zero width. The k-mesh was 2×2×1, shifted off Γ. Each final structure was run with and without spin, unless it had closed shells and a gap of over 0.4 eV, and the lower state kept. HSE06 and PBEsol repeated the main sites as single points on r²SCAN's structures, at 500 and 500 eV. The structures were scaled by 1.001 for PBEsol, which brings the pure host to that functional's own volume. HSE06 began from r²SCAN's spin, at the one k-point (¼, ¼, ¼) and with a coarser grid for the orbitals, and its energies add r²SCAN's change from those to its own mesh and grid. There is no spin–orbit coupling, and no vibration or temperature. Neighbours are listed out to 2.30 Å, or to 1.22 times the nearest one's distance if that is more. The clean fault's and the perfect crystal's values are from smaller cells, with their own meshes and cutoffs.", "known_errors": "No segregation energy has been checked against a measurement. Wider or longer cells moved ten guests' energies by 0.003 eV (3%) on average, and at most by 0.019. A search with about three times the starts, and harder shakes, changed one of 32 cases drawn at random by over 0.01 eV: an interstitial H, by 0.08. None of those guests had a lone pair. Any checks and tests that are quoted were made in another program, our DFT code, on like cells. On 33 cases in semiconductors, the two programs' segregation energies differed on average by 0.005 eV (2%) in r²SCAN and 0.004 (2%) in HSE06, and at most by 0.04 of 1.5 eV.", "segregation_energy_on_the_site_nearest_the_fault's_middle_eV": {"r2SCAN": 0.225, "HSE06": 0.216, "PBEsol": 0.2}, "agreement": "The methods agree on the sign. They span 0.025, or 12% of their mean size.", "lowest_site_near_the_fault": {"height_ang": 1.57, "segregation_energy_eV": {"r2SCAN": 0.01, "HSE06": 0.011, "PBEsol": 0.01}}, "sites": [{"height_ang": -0.95, "segregation_energy_eV": {"r2SCAN": 0.225, "HSE06": 0.216, "PBEsol": 0.2}, "r2SCAN": {"without_the_guest": {"stacking": "hexagonal", "neighbours_ang": "3 C at 1.885, 1 C at 1.893"}, "neighbours_ang": "4 C at 2.089", "move_off_the_site_ang": 0.0, "bader_charge_e": 2.0, "gap_on_a_mesh_that_misses_the_band_edges_eV": 2.46}}, {"height_ang": 1.57, "segregation_energy_eV": {"r2SCAN": 0.01, "HSE06": 0.011, "PBEsol": 0.01}, "r2SCAN": {"without_the_guest": {"stacking": "cubic", "neighbours_ang": "4 C at 1.884"}, "neighbours_ang": "3 C at 2.092, 1 C at 2.114", "move_off_the_site_ang": 0.07, "bader_charge_e": 2.0, "gap_on_a_mesh_that_misses_the_band_edges_eV": 2.48}}, {"height_ang": -3.46, "segregation_energy_eV": {"r2SCAN": 0.198}, "r2SCAN": {"without_the_guest": {"stacking": "cubic", "neighbours_ang": "4 C at 1.884"}, "neighbours_ang": "3 C at 2.087, 1 C at 2.094", "move_off_the_site_ang": 0.01, "bader_charge_e": 2.0, "gap_on_a_mesh_that_misses_the_band_edges_eV": 2.49}}, {"height_ang": 4.09, "segregation_energy_eV": {"r2SCAN": 0.213}, "r2SCAN": {"without_the_guest": {"stacking": "cubic", "neighbours_ang": "3 C at 1.883, 1 C at 1.888"}, "neighbours_ang": "3 C at 2.087, 1 C at 2.095", "move_off_the_site_ang": 0.0, "bader_charge_e": 2.0, "gap_on_a_mesh_that_misses_the_band_edges_eV": 2.45}}, {"height_ang": -13.53, "role": "the reference", "stands_at_eV": 0.0, "r2SCAN": {"without_the_guest": {"stacking": "cubic", "neighbours_ang": "4 C at 1.884"}, "neighbours_ang": "3 C at 2.092, 1 C at 2.113", "move_off_the_site_ang": 0.06, "bader_charge_e": 2.0, "gap_on_a_mesh_that_misses_the_band_edges_eV": 2.52}}, {"height_ang": 14.15, "segregation_energy_eV": {"r2SCAN": 0.229}, "r2SCAN": {"without_the_guest": {"stacking": "hexagonal", "neighbours_ang": "3 C at 1.885, 1 C at 1.892"}, "neighbours_ang": "4 C at 2.089", "move_off_the_site_ang": 0.0, "bader_charge_e": 2.0, "gap_on_a_mesh_that_misses_the_band_edges_eV": 2.53}}], "relaxation_volume_at_the_reference_from_the_cell's_pressure_r2SCAN_ang3": 10.1, "clean_fault_r2SCAN": {"energy_mJ_per_m2": -4.2, "expansion_along_the_normal_ang": -0.015, "volume_for_each_site_ang3": 10.31}, "perfect_crystal_r2SCAN": {"space_group": "P6_3mc (186)", "unstrained_cell_to_which_the_indices_refer": {"a_ang": 3.076, "b_ang": 3.076, "c_ang": 10.071, "alpha": 90.0, "beta": 90.0, "gamma": 120.0}, "bulk_modulus_at_fixed_shape_and_sites_GPa": 228, "unstrained_gap_on_its_own_denser_mesh_eV": 2.61}, "structures_r2SCAN": {"about": "The atoms are those nearest the guest, in Å from it, with z along the fault's normal.", "cell_ang": [[9.228, -5.328, 0.0], [0.0, 10.655, 0.0], [0.0, 0.0, 30.199]], "at_a_height_of_-0.95_ang": ["Hf 0.000 0.000 0.000", "C 0.000 0.000 2.088", "C -1.702 -0.983 -0.707", "C 0.000 1.966 -0.707", "C 1.702 -0.983 -0.707", "Si 1.546 2.708 -0.011", "Si 3.118 -0.015 -0.011", "Si -1.572 -2.692 -0.011", "Si 1.573 -2.693 -0.011", "Si -3.118 -0.015 -0.011", "Si -1.545 2.708 -0.011", "Si -1.555 -0.898 2.564", "Si 0.000 1.795 2.564", "Si 1.555 -0.898 2.564", "Si -1.568 -0.905 -2.559", "Si 0.000 1.810 -2.559", "Si 1.568 -0.905 -2.559"], "at_the_reference": ["Hf 0.000 0.000 0.000", "C 1.726 0.996 -0.636", "C -1.726 0.996 -0.636", "C 0.000 -1.993 -0.636", "C 0.000 0.000 2.113", "C 0.000 0.000 -3.039", "Si -1.583 0.914 -2.480", "Si 0.000 -1.828 -2.480", "Si 1.583 0.913 -2.480", "Si 1.572 2.699 0.058", "Si 3.123 0.011 0.058", "Si -1.552 -2.711 0.058", "Si 1.552 -2.711 0.059", "Si -3.124 0.011 0.058", "Si -1.572 2.699 0.059", "Si -1.549 -0.894 2.615", "Si 0.000 1.788 2.615", "Si 1.548 -0.894 2.615"]}, "run_times": ["r²SCAN relaxation of the perfect crystal, in VASP (8 atoms): 614 s on 16 vCPUs (AMD EPYC).", "r²SCAN relaxation of a fault, with single points of it and of the perfect crystal, in VASP (24 atoms): 314 s on 32 vCPUs (AMD EPYC).", "a search of a guest's sites and forms on the learned potential PET-MAD (288 atoms): 174 s on 16 vCPUs (AMD EPYC).", "r²SCAN runs of the wide cell without a guest, in VASP, 2 runs (288 atoms): 806 to 7,071 s each on 32 vCPUs (AMD EPYC).", "r²SCAN relaxation and single point of a guest at one site, in VASP, 6 runs (288 atoms): 4,636 to 7,374 s each on 32 vCPUs (AMD EPYC).", "HSE06 single points on r²SCAN's structures, in VASP, 3 runs (288 atoms): 3,171 to 3,964 s each on 32 vCPUs (AMD EPYC).", "PBEsol search for the perfect crystal's volume, in VASP (8 atoms): 41 s on 16 vCPUs (AMD EPYC).", "PBEsol single points on r²SCAN's structures, in VASP, 3 runs (288 atoms): 385 to 792 s each on 32 vCPUs (AMD EPYC)."]}